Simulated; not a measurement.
{"formula": "CaIr2In9", "space_group": "P6/mmm", "property": "Bader charges", "method": {"name": "r²SCAN, with Bader's analysis of the density", "program": "our DFT code", "known_error": "In our tests on over 100 crystals, our DFT code's and VASP's mean charges of an element differed by 0.01 e in the median, and by about 0.3 e at most, in perchlorates, where our DFT code's match a calculation with all the electrons."}, "notes": ["Sites are numbered by element in the order of the structure's list, and are given only where an element's atoms differ by 0.05 e or more.", "A Bader charge is not an oxidation state: in a salt it's usually smaller, and in an alloy it also counts how the atoms share the space.", "Our own script averages the atoms' charges, and gives any maximum of the density on a bond between two like atoms of a non-metal or metalloid to those atoms.", "Electrons between the atoms, as in an electride, count as an atom's unless the density has a maximum there.", "The values leave out spin–orbit coupling."], "values": {"mean_charges_e": {"Ca": 1.43, "Ir": -1.32, "In": 0.14}, "charges_of_unlike_sites_e": {"In1": 0.4, "In2": 0.0}, "mean_basin_volumes_Å3": {"Ca": 19.3, "Ir": 23.2, "In": 24.8}}, "structure": {"cell": {"a": 8.939, "c": 4.177}, "sites": [["Ca", "1a", 0, 0, 0], ["Ir", "2c", "1/3", "2/3", 0], ["In", "3f", 0.5, 0, 0], ["In", "6m", 0.2031, 0.4062, 0.5]], "relaxed_in": "r²SCAN", "starting_structure": "a guess, made by putting other elements into another crystal's structure, and relaxing or resizing it with learned potentials"}, "ground_state": {"method": "r²SCAN", "program": "our DFT code", "energy_above_hull_meV_per_atom": 46, "magnetic_order": "none"}, "run_times": {"this_property": ["Our DFT code, r²SCAN single point with Bader charges (12 atoms, 432 k-points): 53 s on 4 vCPUs (Intel Xeon)."]}}